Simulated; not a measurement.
{"formula": "Y3Ni2Rh4", "space_group": "P-1", "property": "orbital make-up of the electronic states", "method": {"name": "r²SCAN, with Löwdin's projections of the states", "program": "our DFT code", "known_error": "In our tests on 61 crystals, our DFT code and VASP agreed within 0.05 eV on a centre and 1 point on a share nine times in ten, but another choice of orbitals often changes a share by 10 to 60% of itself, and typically moves a centre by 0.1 eV, or by 0.3 for an early metal's d and 0.7 for a metal's p."}, "notes": ["Our DFT code projects the states on free atoms' orbitals, made orthogonal by Löwdin's method, and our own script averages over energy, so counts and shares are approximate.", "A shell's centre is the mean energy of the middle 80% of its filled states, over all its element's atoms, and its marks are the means around their 10% and 90% points. Its count includes its share of the bonds, so a formally empty shell has one too.", "Energies are from the Fermi level, and states are counted down to −12 eV, or −17 for Y 4d. A shell may have gaps between its marks, so its centre is a mean and needn't be a level. Weight in a distant band can pull a mark far out, and the centre too.", "Densities of states are of both spins, and are converged to about 5%, except beside narrow peaks and in dips. Those at the Fermi level are averaged over about 0.1 eV, so beside a steep edge they take in its tail.", "The rest of the states lies in shells that aren't named, such as most elements' outer s, or in no orbital, as between the atoms. Most metals' empty p shells aren't projected on, so their neighbours' counts and shares take in part of that weight.", "The d shell of Y is wide enough to take in part of the neighbours' states, so its weight in the filled states and at the Fermi level can be too high."], "structure": {"cell": {"a": 5.095, "b": 5.145, "c": 12.977, "alpha": 87.98, "beta": 88.84, "gamma": 62.3}, "sites": [["Y", "2i", 0.1599, 0.1664, 0.2082], ["Y", "2i", 0.1669, 0.1714, 0.4568], ["Y", "2i", 0.4957, 0.5094, 0.1235], ["Ni", "1a", 0, 0, 0], ["Ni", "1d", 0.5, 0, 0], ["Ni", "2i", 0.3385, 0.33, 0.6672], ["Rh", "1c", 0, 0.5, 0], ["Rh", "1h", 0.5, 0.5, 0.5], ["Rh", "2i", 0.1609, 0.6696, 0.3316], ["Rh", "2i", 0.1825, 0.1566, 0.8361], ["Rh", "2i", 0.3372, 0.8304, 0.6672]], "relaxed_in": "r²SCAN", "starting_structure": "a guess, made by putting other elements into another crystal's structure, and relaxing or resizing it with learned potentials"}, "values": {"filled_shells": {"Y 4d": {"electrons_per_atom": 2.1, "centre_eV": -2.62, "lower_mark_eV": -4.5, "upper_mark_eV": -0.7}, "Ni 3d": {"electrons_per_atom": 8.8, "centre_eV": -1.82, "lower_mark_eV": -3.4, "upper_mark_eV": -0.7}, "Rh 4d": {"electrons_per_atom": 8.3, "centre_eV": -2.67, "lower_mark_eV": -4.3, "upper_mark_eV": -0.8}}, "states_at_the_fermi_level_per_eV_per_atom": 0.72, "mean_states_per_eV_per_atom_in_ranges_from_the_fermi_level": {"−1.5 to 0 eV": 1.31, "−0.3 to 0 eV": 0.64, "0 to 0.3 eV": 0.81, "0 to 1.5 eV": 0.63}, "shares_at_the_fermi_level_percent": {"Rh 4d": 39, "Ni 3d": 26, "Y 4d": 22, "the rest": 12}, "states_at_the_fermi_level_per_eV_per_atom_of_its_element": {"Y 4d": 0.48, "Ni 3d": 0.85, "Rh 4d": 0.63}}, "ground_state": {"method": "r²SCAN", "program": "our DFT code", "energy_above_hull_meV_per_atom": 12, "magnetic_order": "none"}, "notes_on_the_results": {"notes": ["Within 1.5 eV of the Fermi level the density of states, per eV and atom and averaged over about 0.1 eV, is highest (2.52) at −1.10 eV. Within 1.5 eV of the Fermi level it is lowest (0.47) at +0.55 eV."]}, "run_times": {"this_property": ["Our DFT code, r²SCAN single point with density of states (18 atoms, 192 k-points, 1,125-point k-mesh for the density of states): 3.1 min on 16 vCPUs (AMD EPYC)."]}}